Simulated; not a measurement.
{"material": "Fm-3m MgO(100) on P4₂/mnm SnO₂(110)", "family": "junctions of semiconductors and insulators", "design": {"substrate": "SnO2", "film": "MgO", "fit": 1}, "method": "One abrupt interface between two stoichiometric slabs in vacuum, at 0 K, with the film strained to the substrate. Indices are on the axes of each space group's standard setting. Each crystal was relaxed beforehand in r²SCAN+rVV10 in VASP. The learned potential PET-MAD ranked its faces and endings, and with D3 chose the arrangement, and but for magnetic metals and some other magnets set the film's thinning and inner displacements and each slab's far face, which DFT holds as they are. r²SCAN+rVV10 in our DFT code (PAW, 480 eV, dipole correction) relaxed up to 6 Å on each side of the interface, and the same atoms of each slab alone, for up to three pairs of endings. The values are those of the pair with the highest work of separation less the cost of its two cuts, which is the potential's less what the bare slabs gain in DFT. Band edges are those of the unstrained bulk crystals in HSE06, plus any spin–orbit shift from r²SCAN in VASP, lined up by the atoms' potentials in each slab's middle, and followed to the interface along any field there.", "check_against_measurements": {"summary": "The valence offsets were compared with published measurements on 103 pairs, whatever face was measured, and the conduction offsets on 40, many of them derived from measured gaps. They were 0.91 and 0.93 eV off (root mean square). Half of the valence offsets were within 0.38 eV, but 19 missed by over 1 eV, and the worst by 3.9 eV. Sorted afterwards, those with a face that is said to be made neutral by a partly filled plane, or with a warning of a field, did no better than predicting no change, and those with a gap of over 6 eV were about 1.2 eV off. The work and the dipole are unchecked. About a fifth of the library was added after this comparison: most of its magnets, ordered alloys and semimetals, every crystal of over 24 atoms, and those with Pr, Nd or a noble gas.", "properties": {"valence offset": {"bar": "missed, with a mean error in a change of 0.92 eV, against a bar of 0.35 and 1.76 for predicting no change", "least_change_taken_as_resolved": "0.95 eV"}, "conduction offset": {"bar": "missed, with a mean error in a change of 0.70 eV, against a bar of 0.35 and 1.42 for predicting no change", "least_change_taken_as_resolved": "0.95 eV"}}}, "known_limit": "Our DFT code often warns that a k-mesh, which is shifted off Γ, lacks the crystal's symmetry. For 107 bulk crystals with that warning, the HSE06 gaps were within 0.1 eV of VASP's. Its effect on the slabs is untested.", "warnings": ["Nothing tests how far the two crystals would react in time, or whether this interface could be grown. Other faces, endings or oxygen contents can give very different values."], "substrate": {"formula": "SnO2", "space_group": "P4_2/mnm", "lattice_lengths_A": [4.752, 4.752, 3.205], "face": "(110)", "cells_in_the_ending": 1, "outer_planes_before_relaxing": "O, Sn₂O₂ at 1.3 Å, O at 2.6 Å", "on_the_relaxed_bare_face": "each element's outermost atom lies at a depth of 0.0 Å for O and 1.2 Å for Sn", "hse06_gap_eV": 2.85, "r2scan_rvv10_gap_without_spin_orbit_coupling_eV": 1.75, "spin_orbit_coupling_included": true, "bare_ionisation_energy_eV": 9.12, "bare_electron_affinity_eV": 6.27}, "film": {"formula": "MgO", "space_group": "Fm-3m", "lattice_lengths_A": [4.185, 4.185, 4.185], "face": "(100)", "cells_in_the_ending": 1, "outer_planes_before_relaxing": "MgO, MgO at 2.1 Å", "on_the_relaxed_bare_face": "each element's outermost atom lies at a depth of 0.0 Å for O and 0.0 Å for Mg", "note": "The lattice lengths are the unstrained crystal's, and the bare levels the strained film's.", "hse06_gap_eV": 6.69, "r2scan_rvv10_gap_without_spin_orbit_coupling_eV": 5.78, "spin_orbit_coupling_included": false, "bare_ionisation_energy_eV": 6.27, "bare_electron_affinity_eV": -0.42}, "fit": "5 cells of MgO(100) on 2 of SnO₂(110), with [031] along [001], in 43.1 Å² and 162 atoms; the film is strained by +1.6% and −3.1% in the plane and +0.7% along its normal", "values": {"valence_offset_eV": 0.92, "conduction_offset_eV": 4.76, "work_of_separation_J_per_m2": 1.16, "shortest_distance_across_A": 1.98, "interface_dipole_eV": -1.93, "alignment": "staggered (type II), with the lower conduction edge in SnO₂ and the higher valence edge in MgO"}, "standard_errors": {}, "definitions": {"valence_offset_eV": "The film's valence edge less the substrate's.", "conduction_offset_eV": "The film's conduction edge less the substrate's.", "work_of_separation_J_per_m2": "The energy to part the interface into two relaxed slabs, with the film still strained.", "shortest_distance_across_A": "The shortest distance between an atom of the substrate and one of the film.", "interface_dipole_eV": "How far joining raises the film's levels against the substrate's, from where a common vacuum level puts them."}, "search": ["the learned potential PET-MAD, with D3's dispersion, relaxed 32 placings, and has a work of separation of 1.32 J/m² for this one", "SnO₂ ends, before relaxing and in one cell of its face, in O, Sn₂O₂ at 1.3 Å, O at 2.6 Å", "MgO ends, before relaxing and in one cell of its face, in MgO, MgO at 2.1 Å"], "other_endings": [], "bonding": "shortest distance across 1.98 Å (Mg–O, the film's atom first); contacts within 1.17 times their covalent radii and 0.7 Å of both atoms' shortest: Mg–O 4.6 per nm² at 1.98–2.02 Å, O–Sn 2.3 per nm² at 2.11 Å", "structure": {"cell_A": [[6.41, 0.0, 0.0], [0.0, 6.72, 0.0], [0.0, 0.0, 51.84]], "symbols": "O Sn Sn O O O O Sn Sn O O O O Sn Sn O O O O Sn Sn O O O O Sn Sn O O O O Sn Sn O O O O Sn Sn O O O O Sn Sn O O O O Sn Sn O O O O Sn Sn O O O O Sn Sn O O O O Sn Sn O O O Mg O Mg O Mg O Mg O Mg O Mg O Mg O Mg O Mg O Mg O Mg O Mg O Mg O Mg O Mg O Mg O Mg O Mg O Mg O Mg O Mg O Mg O Mg O Mg O Mg O Mg O Mg O Mg O Mg O Mg O Mg O Mg O Mg O Mg O Mg O Mg O Mg O Mg O Mg O Mg O Mg O Mg O Mg O Mg O Mg O", "substrate_atoms": 72, "positions_from_the_learned_potential_A": [[6.41, 0.0, 6.75], [6.41, 3.36, 8.18], [1.6, 6.72, 7.91], [1.6, 2.11, 7.92], [1.6, 4.6, 7.92], [0.0, 6.72, 9.36], [6.41, 3.36, 10.18], [6.41, 6.72, 11.41], [1.6, 3.36, 11.5], [1.6, 5.4, 11.46], [1.6, 1.31, 11.45], [0.0, 3.36, 12.75], [0.0, 0.0, 13.5], [0.0, 3.36, 14.81], [1.6, 0.0, 14.81], [1.6, 2.05, 14.81], [1.6, 4.67, 14.81], [0.0, 0.0, 16.11], [0.0, 3.36, 16.86], [0.0, 0.0, 18.17], [1.6, 3.36, 18.17], [1.6, 5.41, 18.17], [1.6, 1.31, 18.17], [0.0, 3.36, 19.47], [0.0, 0.0, 20.22], [0.0, 3.37, 21.52], [1.6, 0.0, 21.47], [1.6, 2.05, 21.55], [1.61, 4.68, 21.55], [0.01, 6.69, 22.83], [0.02, 3.4, 23.58], [0.0, 6.63, 24.82], [1.6, 3.37, 24.98], [1.69, 5.47, 25.16], [1.52, 1.26, 25.15], [6.38, 3.54, 26.13], [3.2, 0.0, 6.75], [3.2, 3.36, 8.18], [4.81, 6.72, 7.91], [4.81, 2.11, 7.92], [4.81, 4.6, 7.92], [3.21, 6.72, 9.36], [3.2, 3.36, 10.18], [3.2, 6.72, 11.41], [4.81, 3.36, 11.5], [4.81, 5.4, 11.46], [4.81, 1.31, 11.45], [3.2, 3.36, 12.75], [3.2, 0.0, 13.5], [3.2, 3.36, 14.81], [4.81, 0.0, 14.81], [4.81, 2.05, 14.81], [4.81, 4.67, 14.81], [3.2, 0.0, 16.11], [3.2, 3.36, 16.86], [3.2, 0.0, 18.17], [4.81, 3.36, 18.17], [4.81, 5.41, 18.17], [4.81, 1.31, 18.17], [3.2, 3.36, 19.47], [3.2, 0.0, 20.22], [3.2, 3.36, 21.52], [4.81, 0.0, 21.48], [4.81, 2.05, 21.57], [4.8, 4.67, 21.57], [3.19, 0.03, 22.83], [3.19, 3.34, 23.58], [3.2, 0.11, 24.82], [4.81, 3.37, 24.91], [4.75, 5.48, 25.07], [4.87, 1.26, 25.07], [3.24, 3.19, 26.13], [2.25, 5.38, 45.08], [1.61, 3.36, 45.09], [1.61, 3.36, 42.98], [2.25, 5.38, 42.96], [0.97, 1.34, 40.88], [1.61, 3.36, 40.86], [1.61, 3.36, 38.77], [3.54, 2.69, 38.77], [2.25, 5.38, 36.66], [1.61, 3.36, 36.66], [1.61, 3.36, 34.55], [6.1, 4.03, 34.55], [2.25, 5.38, 32.42], [1.61, 3.36, 32.48], [1.61, 3.36, 30.33], [2.25, 5.4, 30.37], [2.25, 5.34, 28.23], [1.61, 3.36, 28.35], [3.53, 2.69, 45.08], [2.89, 0.67, 45.09], [2.89, 0.67, 42.98], [3.53, 2.69, 42.96], [2.25, 5.38, 40.88], [2.89, 0.67, 40.86], [2.89, 0.67, 38.77], [4.82, 0.0, 38.77], [3.54, 2.69, 36.66], [2.89, 0.67, 36.66], [2.89, 0.67, 34.55], [0.97, 1.34, 34.55], [3.54, 2.69, 32.43], [2.89, 0.67, 32.48], [2.9, 0.68, 30.31], [3.53, 2.68, 30.39], [3.52, 2.72, 28.09], [2.89, 0.64, 28.15], [6.1, 4.03, 45.08], [5.45, 2.02, 45.09], [5.45, 2.02, 42.98], [6.1, 4.03, 42.96], [4.82, 6.72, 40.88], [5.46, 2.02, 40.86], [5.46, 2.02, 38.77], [0.97, 1.34, 38.77], [6.1, 4.03, 36.66], [5.46, 2.02, 36.66], [5.46, 2.02, 34.55], [3.54, 2.69, 34.55], [6.1, 4.03, 32.43], [5.46, 2.02, 32.48], [5.45, 2.04, 30.31], [6.1, 4.04, 30.39], [6.1, 4.0, 28.09], [5.43, 1.97, 28.29], [0.97, 1.34, 45.08], [0.33, 6.05, 45.09], [0.33, 6.05, 42.98], [0.97, 1.34, 42.96], [6.1, 4.03, 40.88], [0.33, 6.05, 40.86], [0.33, 6.05, 38.77], [2.25, 5.38, 38.77], [0.97, 1.34, 36.66], [0.33, 6.05, 36.66], [0.33, 6.05, 34.55], [4.82, 0.0, 34.55], [0.97, 1.34, 32.42], [0.33, 6.05, 32.48], [0.32, 6.04, 30.31], [0.97, 1.32, 30.37], [0.97, 1.38, 28.24], [0.33, 6.08, 28.16], [4.81, 6.72, 45.08], [4.17, 4.7, 45.09], [4.17, 4.7, 42.98], [4.81, 6.72, 42.96], [3.53, 2.69, 40.88], [4.17, 4.7, 40.86], [4.18, 4.71, 38.77], [6.1, 4.03, 38.77], [4.82, 0.0, 36.66], [4.18, 4.71, 36.66], [4.18, 4.71, 34.55], [2.25, 5.38, 34.55], [4.82, 6.72, 32.42], [4.17, 4.71, 32.48], [4.18, 4.68, 30.31], [4.81, 6.72, 30.38], [4.81, 6.72, 28.29], [4.19, 4.74, 28.29]], "relaxed_positions_A": [[6.41, 0.0, 6.75], [6.41, 3.36, 8.18], [1.6, 6.72, 7.91], [1.6, 2.11, 7.92], [1.6, 4.6, 7.92], [0.0, 6.72, 9.36], [6.41, 3.36, 10.18], [6.41, 6.72, 11.41], [1.6, 3.36, 11.5], [1.6, 5.4, 11.46], [1.6, 1.31, 11.45], [0.0, 3.36, 12.75], [0.0, 0.0, 13.5], [0.0, 3.36, 14.81], [1.6, 0.0, 14.81], [1.6, 2.05, 14.81], [1.6, 4.67, 14.81], [0.0, 0.0, 16.11], [0.0, 3.36, 16.86], [0.0, 0.0, 18.17], [1.6, 3.36, 18.17], [1.6, 5.41, 18.17], [1.6, 1.31, 18.17], [0.0, 3.36, 19.47], [0.0, 0.0, 20.22], [-0.0, 3.4, 21.51], [1.62, 0.02, 21.53], [1.59, 2.07, 21.52], [1.6, 4.7, 21.5], [-0.0, 6.71, 22.81], [-0.0, 3.47, 23.53], [-0.03, 6.72, 24.78], [1.58, 3.44, 24.91], [1.61, 5.52, 25.05], [1.46, 1.36, 25.05], [6.37, 3.55, 26.09], [3.2, 0.0, 6.75], [3.2, 3.36, 8.18], [4.81, 6.72, 7.91], [4.81, 2.11, 7.92], [4.81, 4.6, 7.92], [3.21, 6.72, 9.36], [3.2, 3.36, 10.18], [3.2, 6.72, 11.41], [4.81, 3.36, 11.5], [4.81, 5.4, 11.46], [4.81, 1.31, 11.45], [3.2, 3.36, 12.75], [3.2, 0.0, 13.5], [3.2, 3.36, 14.81], [4.81, 0.0, 14.81], [4.81, 2.05, 14.81], [4.81, 4.67, 14.81], [3.2, 0.0, 16.11], [3.2, 3.36, 16.86], [3.2, 0.0, 18.17], [4.81, 3.36, 18.17], [4.81, 5.41, 18.17], [4.81, 1.31, 18.17], [3.2, 3.36, 19.47], [3.2, 0.0, 20.22], [3.2, 3.38, 21.52], [4.78, 0.03, 21.53], [4.81, 2.08, 21.53], [4.79, 4.7, 21.52], [3.19, 0.07, 22.92], [3.18, 3.42, 23.55], [3.17, 0.18, 25.12], [4.8, 3.45, 24.86], [4.76, 5.54, 25.08], [4.86, 1.35, 24.95], [3.21, 3.31, 26.08], [2.31, 5.26, 44.98], [1.67, 3.24, 45.0], [1.67, 3.24, 42.89], [2.31, 5.26, 42.87], [1.03, 1.23, 40.78], [1.67, 3.24, 40.77], [1.68, 3.24, 38.67], [3.6, 2.57, 38.67], [2.32, 5.26, 36.57], [1.68, 3.24, 36.57], [1.68, 3.24, 34.46], [6.16, 3.92, 34.46], [2.31, 5.25, 32.35], [1.68, 3.24, 32.35], [1.68, 3.23, 30.22], [2.33, 5.31, 30.2], [2.33, 5.16, 27.98], [1.68, 3.18, 28.22], [3.6, 2.57, 44.98], [2.96, 0.55, 45.0], [2.96, 0.56, 42.89], [3.6, 2.57, 42.87], [2.32, 5.26, 40.78], [2.96, 0.56, 40.77], [2.96, 0.56, 38.67], [4.88, -0.12, 38.67], [3.6, 2.57, 36.57], [2.96, 0.56, 36.57], [2.96, 0.56, 34.46], [1.04, 1.23, 34.46], [3.61, 2.58, 32.35], [2.96, 0.55, 32.38], [2.96, 0.56, 30.38], [3.59, 2.53, 30.24], [3.63, 2.68, 27.95], [3.05, 0.33, 27.22], [6.16, 3.91, 44.98], [5.52, 1.9, 45.0], [5.52, 1.9, 42.89], [6.16, 3.91, 42.87], [4.88, 6.6, 40.78], [5.52, 1.9, 40.77], [5.52, 1.9, 38.67], [1.04, 1.23, 38.67], [6.16, 3.92, 36.57], [5.52, 1.9, 36.57], [5.52, 1.9, 34.46], [3.6, 2.57, 34.46], [6.16, 3.92, 32.33], [5.53, 1.9, 32.34], [5.51, 1.9, 30.19], [6.17, 3.92, 30.24], [6.17, 3.89, 28.04], [5.45, 1.83, 28.15], [1.03, 1.23, 44.98], [0.39, 5.93, 45.0], [0.39, 5.93, 42.89], [1.03, 1.23, 42.87], [6.16, 3.91, 40.78], [0.39, 5.93, 40.77], [0.39, 5.93, 38.67], [2.32, 5.26, 38.67], [1.04, 1.23, 36.57], [0.39, 5.93, 36.57], [0.39, 5.93, 34.46], [4.88, -0.12, 34.46], [1.02, 1.23, 32.35], [0.4, 5.94, 32.34], [0.4, 5.93, 30.18], [1.07, 1.19, 30.2], [0.98, 1.27, 28.04], [0.44, 5.99, 28.03], [4.88, 6.6, 44.98], [4.24, 4.59, 45.0], [4.24, 4.59, 42.89], [4.88, 6.6, 42.87], [3.6, 2.57, 40.78], [4.24, 4.59, 40.77], [4.24, 4.59, 38.67], [6.16, 3.92, 38.67], [4.88, -0.12, 36.57], [4.24, 4.59, 36.57], [4.24, 4.59, 34.46], [2.32, 5.26, 34.46], [4.89, 6.6, 32.35], [4.24, 4.59, 32.35], [4.24, 4.58, 30.21], [4.86, 6.61, 30.22], [4.9, 6.56, 28.09], [4.28, 4.62, 28.21]], "largest_force_eV_per_A": 0.073}, "run_times": ["structure search with the learned potential PET-MAD and D3 (162 atoms): 230 s on 16 vCPUs (AMD EPYC).", "r²SCAN+rVV10 potentials and edges of a bulk crystal in our DFT code, 2 runs (2 to 6 atoms): 6 s each on 16 vCPUs (Intel Xeon).", "HSE06 band edges of a bulk crystal in our DFT code, 2 runs (2 to 6 atoms): 4 to 5 s each on 16 vCPUs (AMD EPYC).", "r²SCAN+rVV10 relaxation of a slab in our DFT code, 3 runs (72 to 162 atoms): 92 to 766 s each on 16 vCPUs (AMD EPYC, Intel Xeon).", "r²SCAN+rVV10 single point of a slab in our DFT code, 3 runs (72 to 162 atoms): 19 to 177 s each on 16 vCPUs (AMD EPYC)."]}